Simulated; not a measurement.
{"series": "The cleavage of β-gallia-type Ga2O3 on (1 0 0), with H between sites", "what_changes": "the coverage", "about": "These values are gathered from the members' own records, and the series may have further members that aren't given here. A pair of members is compared in the methods that have both. The methods disagree on it if two put it in opposite orders, each by more than any stated margin, and it's otherwise too close to tell if one is within that margin. Signs are counted likewise. A percentage is null where the mean size is within the margin. Agreement between methods doesn't show that they're right.", "quantities": [{"quantity": "the change in the relaxed work of separation, in eV for each guest", "methods_and_checks": ["The work of separation is the energy to part the crystal at a cut, per unit area, and so is the sum of the two new faces' energies. The rigid one moves the two sides apart with no atom relaxed, and the traction is its slope with the opening. The relaxed work's change for each guest is the guest's energy on the new face less that in the crystal, which is the segregation energy in Rice and Wang's theory of embrittlement. A negative one weakens the crystal. The number of guests is fixed, as in a fast fracture, and every cell is neutral. r²SCAN relaxed a member in VASP 6.6.1 (a patched build), and any other functional is a single point on its structures, strained to its own lattice but for HSE06 and r²SCAN+rVV10. Values of this sort haven't been checked against measurements."], "members": [{"member": "2.82 per nm²", "note": "In the crystal the guest lies 3.0 Å from this cut, so it changes the rigid work and the traction only indirectly.", "r2SCAN": -0.59, "PBEsol": -0.38, "r2SCAN+rVV10": -0.63, "HSE06": -0.64}, {"member": "5.64 per nm²", "r2SCAN": -0.66, "PBEsol": -0.47, "r2SCAN+rVV10": -0.69, "HSE06": -0.77}, {"member": "11.29 per nm²", "note": "The parted crystal is nearly as low as the guests' form in the crystal, or lower. So that form is probably only metastable, and a crack with the guests on its faces, which wasn't searched, may lie lower. ", "r2SCAN": -0.92, "PBEsol": -0.79, "r2SCAN+rVV10": -0.92, "HSE06": -0.92}], "agreement": {"margin": 0.03, "all methods": {"on_each_member's_sign": {"agree": 3, "disagree": 0}, "on_each_pair's_order": {"agree": 3, "disagree": 0}}, "PBEsol against r2SCAN": {"on_each_member's_sign": {"agree": 3, "disagree": 0}, "on_each_pair's_order": {"agree": 3, "disagree": 0}, "mean_difference": 0.177, "mean_absolute_difference_as_percent_of_the_mean_size": 24.4, "mean_absolute_difference_in_changes_between_members_as_percent_of_their_mean_size": 24.2}, "r2SCAN+rVV10 against r2SCAN": {"on_each_member's_sign": {"agree": 3, "disagree": 0}, "on_each_pair's_order": {"agree": 3, "disagree": 0}, "mean_difference": -0.0233, "mean_absolute_difference_as_percent_of_the_mean_size": 3.2, "mean_absolute_difference_in_changes_between_members_as_percent_of_their_mean_size": 12.1}, "HSE06 against r2SCAN": {"on_each_member's_sign": {"agree": 3, "disagree": 0}, "on_each_pair's_order": {"agree": 3, "disagree": 0}, "mean_difference": -0.0533, "mean_absolute_difference_as_percent_of_the_mean_size": 7.4, "mean_absolute_difference_in_changes_between_members_as_percent_of_their_mean_size": 33.3}}}, {"quantity": "the change in the peak of the rigid traction, in per cent"}]}